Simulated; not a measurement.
{"series": "Thermal ALD from Co(acac)3 and Si2Cl6 and then H2", "what_changes": "the film or its face", "about": "These values are gathered from the members' own records, and the series may have further members that aren't given here. A pair of members is compared in the methods that have both. The methods disagree on it if two put it in opposite orders, each by more than any stated margin, and it's otherwise too close to tell if one is within that margin. Signs are counted likewise. A percentage is null where the mean size is within the margin. Agreement between methods doesn't show that they're right.", "quantities": [{"quantity": "the lowest temperature at which one dose of the precursor by itself leaves a C atom a nm² in broken ligands, in K", "methods_and_checks": ["Our own mean-field simulations of thermal ALD on one face of the film, every 25 °C from 50 to 650 °C, with rate constants from plane-wave DFT: rev-vdW-DF2's structures and vibrations, and each functional's single points. Doses are 10 Pa of the precursor for 2 s and 100 Pa of each co-reactant for 10 s. optB88-vdW is close kin to rev-vdW-DF2, and RPBE has no dispersion, which can give a molecule a false barrier to landing. The model has only the film's own surface and buries free carbon only where a quantity says so, so it can miss the decomposition that ends a real window. It assumes that by-products never return, so that an uphill cycle can run, that a dose of Si or B limits itself, and that just one layer of a compound film can react in a cycle, and mixes freely. It also assumes that H and a co-reactant's own species don't crowd the precursor's, though in DFT's layers they do. Many windows rest on that, so a note gives rev-vdW-DF2's value with shared crowding where it differs. Each cycle has its own list of steps, whose choice can change a carbon-bearing precursor's growth hundreds of times, and decide whether there is any. A full layer can jam, since a step's products need their whole size in it, which can give a false lack of growth. Growth can be very sensitive to those sizes: making one residue 7% smaller cut one cycle's a hundredfold, and giving fragments that differ only in H their own sizes, in place of one, moved some onsets by over 200 K, in several functionals alike. Growth counts as the film's where it's near its composition, the precursor doesn't go on depositing with its residues, and no one foreign solid stays favoured, with over one atom a nm² of its foreign elements on the face, through all the doses (in unlimited growth, the precursor's) of the last cycle, or of most of the last ones where they swing. One usually is after some dose, so a real film may be impure. Growth doesn't count as self-limited where a longer dose of the precursor, or of a co-reactant with Al or Zn, was found to raise the deposit steeply, to several layers. All four functionals put every checked deposition from a halide, a carbonyl or RuO4 too far uphill, by about half of its enthalpy's mean size, so a lack of growth, or etching, may be false even where they agree. This model missed our pass mark against published processes (70% of each outcome right, and temperatures within 50 K, better than guessing their median and 75% in order). So did an earlier version, whose cases guided its changes. It ran at its own doses, on flat faces, and is fitted to no case, but wasn't built blind to any. Growth counted, self-limited or not, at any temperature that the paper tried, unless one foreign solid stayed favoured. The figures are rev-vdW-DF2's. Its new cases are too few for a pass. Of 6 processes that grew the metal, it grew it in 3, but all of those are just old cases with one more dose. In 6 that grew an oxide or a nitride, it grew no metal, but nothing else either. For 7 precursors, its temperatures of decomposition were a mean 219 K from the published ones (42% of the absolute temperature; +162 K with its sign), or 120 K (23%; +40 K) if their carbon can become graphite, against 85 K for guessing their median. Many of the published ones are only upper bounds, and one is disputed. On the old cases, which are no test of the changes, it grew the metal in 19 of the 24 that did (RPBE in 4, and rev-vdW-DF2 in 2 if every adsorbate crowds every other), and wrongly in 3 of the 11 that didn't. It was off by 78 K (16%; +58 K) in 18 lowest reported temperatures of growth, against 47 K for guessing, and by 267 K (50%; +255 K) in 8 of decomposition, or 126 K (24%; +37 K) with graphite, against 86 K. Temperatures outside 50 to 650 °C count as those ends, and without graphite 9 of the 15 precursors didn't decompose below 650 °C. Most of the processes that grew the metal burn the ligands of Ru, Rh or Ir, and none confirms the model's growth from a chloride, or of a silicide or an aluminide. The model also missed our pass mark on published processes for Co, Cu, Ni, Pt, W and four nitrides, with no silicide or aluminide among them. They were listed beforehand, but the model was then changed after runs on closely related cycles, and a few weren't calculated. In rev-vdW-DF2 it grew the metal in 13 of 15 that did (7 if every adsorbate crowds every other, and 4 in RPBE), though two of those were only a Cu precursor's own decomposition. The count stayed at 13 until more of nitrogen's steps were added, which made it 14, but that came after these results had been seen, so the gain is no test. It grew the metal in just 2 of 12 more that had been set aside as poorer tests. It grew a conducting nitride in 2 of 10 that did, and only from 450 °C. Of 28 that gave an oxide, another nitride or nothing, it wrongly grew the conductor in 11 (4 with that crowding), and nothing in 14. With O₂ or O₃ as the only co-reactant, all 12 processes of Co, Cu, Ni and W really gave oxides, but it gave the metal in 7. It was off by a mean 122 K (23% of the absolute temperature; +89 K with its sign) in 11 lowest reported temperatures of growth, most of all on the nitrides, against 79 K for guessing their median. In 11 temperatures of decomposition, many only bounds and none on Cu or Ni, it was off by 264 K (51%; +264 K), or 135 K (26%; +84 K) with graphite, against 66 K. Those figures count as 650 °C the 2 that didn't grow below that, and the 7 that didn't decompose (1 with graphite)."], "members": [{"member": "CoSi(100)", "note": "None up to 923 K in RPBE. Perhaps lower in rev-vdW-DF2, r²SCAN+rVV10 and optB88-vdW. The precursor's carbon has no sink in the model's main runs, so any that stays shuts the face, and limits the growth by assumption. A lack of deposition by the precursor alone, or a window's upper end, is therefore no sign that it's stable. In the other limit, if its carbon can also become graphite with no barrier, which may be too easy, the precursor alone first goes on depositing at 325 °C in rev-vdW-DF2. Only bare C atoms and chains become graphite, so any other fragments can jam the face, and delay that by over 100 K.", "rev-vdW-DF2": 323.0, "r²SCAN+rVV10": 323.0, "optB88-vdW": 323.0}, {"member": "CoSi₂(110)", "note": "None up to 923 K in RPBE. Perhaps lower in rev-vdW-DF2, r²SCAN+rVV10 and optB88-vdW. The precursor's carbon has no sink in the model's main runs, so any that stays shuts the face, and limits the growth by assumption. A lack of deposition by the precursor alone, or a window's upper end, is therefore no sign that it's stable. In the other limit, if its carbon can also become graphite with no barrier, which may be too easy, the precursor alone still stops up to 650 °C in rev-vdW-DF2. Other residues, or fragments that don't reach bare C, can still shut the face, so that is no sign of stability either. Near or below the simulated amounts of O*, DFT's layers rebuild the face or react, so their saturation is unsure, and a real face may go on reacting.", "rev-vdW-DF2": 323.0, "r²SCAN+rVV10": 323.0, "optB88-vdW": 323.0}, {"member": "CoSi₂(111)", "note": "None up to 923 K in RPBE. Perhaps lower in rev-vdW-DF2, r²SCAN+rVV10 and optB88-vdW. Any metal from the precursor by itself grows at this compound face's rates, though it would soon cover the face, so such growth may be false. The precursor's carbon has no sink in the model's main runs, so any that stays shuts the face, and limits the growth by assumption. A lack of deposition by the precursor alone, or a window's upper end, is therefore no sign that it's stable. In the other limit, if its carbon can also become graphite with no barrier, which may be too easy, the precursor alone still stops up to 650 °C in rev-vdW-DF2. Other residues, or fragments that don't reach bare C, can still shut the face, so that is no sign of stability either.", "rev-vdW-DF2": 323.0, "r²SCAN+rVV10": 323.0, "optB88-vdW": 323.0}], "agreement": {"margin": 25.0, "all methods": {"on_each_member's_sign": {"agree": 3, "disagree": 0}, "on_each_pair's_order": {"agree": 0, "disagree": 0, "too_close_to_tell": 3}}, "r²SCAN+rVV10 against rev-vdW-DF2": {"on_each_member's_sign": {"agree": 3, "disagree": 0}, "on_each_pair's_order": {"agree": 0, "disagree": 0, "too_close_to_tell": 3}, "mean_difference": 0.0, "mean_absolute_difference_as_percent_of_the_mean_size": 0.0, "mean_absolute_difference_in_changes_between_members_as_percent_of_their_mean_size": null}, "optB88-vdW against rev-vdW-DF2": {"on_each_member's_sign": {"agree": 3, "disagree": 0}, "on_each_pair's_order": {"agree": 0, "disagree": 0, "too_close_to_tell": 3}, "mean_difference": 0.0, "mean_absolute_difference_as_percent_of_the_mean_size": 0.0, "mean_absolute_difference_in_changes_between_members_as_percent_of_their_mean_size": null}}}, {"quantity": "the width of the film's window of self-limited growth up to 400 °C, in K (25 for each temperature in it)", "methods_and_checks": ["Our own mean-field simulations of thermal ALD on one face of the film, every 25 °C from 50 to 650 °C, with rate constants from plane-wave DFT: rev-vdW-DF2's structures and vibrations, and each functional's single points. Doses are 10 Pa of the precursor for 2 s and 100 Pa of each co-reactant for 10 s. optB88-vdW is close kin to rev-vdW-DF2, and RPBE has no dispersion, which can give a molecule a false barrier to landing. The model has only the film's own surface and buries free carbon only where a quantity says so, so it can miss the decomposition that ends a real window. It assumes that by-products never return, so that an uphill cycle can run, that a dose of Si or B limits itself, and that just one layer of a compound film can react in a cycle, and mixes freely. It also assumes that H and a co-reactant's own species don't crowd the precursor's, though in DFT's layers they do. Many windows rest on that, so a note gives rev-vdW-DF2's value with shared crowding where it differs. Each cycle has its own list of steps, whose choice can change a carbon-bearing precursor's growth hundreds of times, and decide whether there is any. A full layer can jam, since a step's products need their whole size in it, which can give a false lack of growth. Growth can be very sensitive to those sizes: making one residue 7% smaller cut one cycle's a hundredfold, and giving fragments that differ only in H their own sizes, in place of one, moved some onsets by over 200 K, in several functionals alike. Growth counts as the film's where it's near its composition, the precursor doesn't go on depositing with its residues, and no one foreign solid stays favoured, with over one atom a nm² of its foreign elements on the face, through all the doses (in unlimited growth, the precursor's) of the last cycle, or of most of the last ones where they swing. One usually is after some dose, so a real film may be impure. Growth doesn't count as self-limited where a longer dose of the precursor, or of a co-reactant with Al or Zn, was found to raise the deposit steeply, to several layers. All four functionals put every checked deposition from a halide, a carbonyl or RuO4 too far uphill, by about half of its enthalpy's mean size, so a lack of growth, or etching, may be false even where they agree. This model missed our pass mark against published processes (70% of each outcome right, and temperatures within 50 K, better than guessing their median and 75% in order). So did an earlier version, whose cases guided its changes. It ran at its own doses, on flat faces, and is fitted to no case, but wasn't built blind to any. Growth counted, self-limited or not, at any temperature that the paper tried, unless one foreign solid stayed favoured. The figures are rev-vdW-DF2's. Its new cases are too few for a pass. Of 6 processes that grew the metal, it grew it in 3, but all of those are just old cases with one more dose. In 6 that grew an oxide or a nitride, it grew no metal, but nothing else either. For 7 precursors, its temperatures of decomposition were a mean 219 K from the published ones (42% of the absolute temperature; +162 K with its sign), or 120 K (23%; +40 K) if their carbon can become graphite, against 85 K for guessing their median. Many of the published ones are only upper bounds, and one is disputed. On the old cases, which are no test of the changes, it grew the metal in 19 of the 24 that did (RPBE in 4, and rev-vdW-DF2 in 2 if every adsorbate crowds every other), and wrongly in 3 of the 11 that didn't. It was off by 78 K (16%; +58 K) in 18 lowest reported temperatures of growth, against 47 K for guessing, and by 267 K (50%; +255 K) in 8 of decomposition, or 126 K (24%; +37 K) with graphite, against 86 K. Temperatures outside 50 to 650 °C count as those ends, and without graphite 9 of the 15 precursors didn't decompose below 650 °C. Most of the processes that grew the metal burn the ligands of Ru, Rh or Ir, and none confirms the model's growth from a chloride, or of a silicide or an aluminide. The model also missed our pass mark on published processes for Co, Cu, Ni, Pt, W and four nitrides, with no silicide or aluminide among them. They were listed beforehand, but the model was then changed after runs on closely related cycles, and a few weren't calculated. In rev-vdW-DF2 it grew the metal in 13 of 15 that did (7 if every adsorbate crowds every other, and 4 in RPBE), though two of those were only a Cu precursor's own decomposition. The count stayed at 13 until more of nitrogen's steps were added, which made it 14, but that came after these results had been seen, so the gain is no test. It grew the metal in just 2 of 12 more that had been set aside as poorer tests. It grew a conducting nitride in 2 of 10 that did, and only from 450 °C. Of 28 that gave an oxide, another nitride or nothing, it wrongly grew the conductor in 11 (4 with that crowding), and nothing in 14. With O₂ or O₃ as the only co-reactant, all 12 processes of Co, Cu, Ni and W really gave oxides, but it gave the metal in 7. It was off by a mean 122 K (23% of the absolute temperature; +89 K with its sign) in 11 lowest reported temperatures of growth, most of all on the nitrides, against 79 K for guessing their median. In 11 temperatures of decomposition, many only bounds and none on Cu or Ni, it was off by 264 K (51%; +264 K), or 135 K (26%; +84 K) with graphite, against 66 K. Those figures count as 650 °C the 2 that didn't grow below that, and the 7 that didn't decompose (1 with graphite)."], "members": [{"member": "CoSi(100)", "note": "With shared crowding, 0 K. The precursor's own deposition leaves 0 K of rev-vdW-DF2's window if its carbon can also become graphite with no barrier. At 325 °C rev-vdW-DF2 favours solid SiO2 after Co(acac)3, by 0.79 eV an atom; and C after Si2Cl6, by 0.70 eV an atom. The model keeps such atoms on top, for another dose to remove, so a real film may be less pure, or that solid. The precursor's carbon has no sink in the model's main runs, so any that stays shuts the face, and limits the growth by assumption. A lack of deposition by the precursor alone, or a window's upper end, is therefore no sign that it's stable. In the other limit, if its carbon can also become graphite with no barrier, which may be too easy, the precursor alone first goes on depositing at 325 °C in rev-vdW-DF2. Only bare C atoms and chains become graphite, so any other fragments can jam the face, and delay that by over 100 K. ", "rev-vdW-DF2": 25.0, "r²SCAN+rVV10": 25.0, "optB88-vdW": 0.0, "RPBE": 0.0}, {"member": "CoSi₂(110)", "note": "The precursor's carbon has no sink in the model's main runs, so any that stays shuts the face, and limits the growth by assumption. A lack of deposition by the precursor alone, or a window's upper end, is therefore no sign that it's stable. In the other limit, if its carbon can also become graphite with no barrier, which may be too easy, the precursor alone still stops up to 650 °C in rev-vdW-DF2. Other residues, or fragments that don't reach bare C, can still shut the face, so that is no sign of stability either. Near or below the simulated amounts of O*, DFT's layers rebuild the face or react, so their saturation is unsure, and a real face may go on reacting.", "rev-vdW-DF2": 0.0, "r²SCAN+rVV10": 0.0, "optB88-vdW": 0.0, "RPBE": 0.0}, {"member": "CoSi₂(111)", "note": "Any metal from the precursor by itself grows at this compound face's rates, though it would soon cover the face, so such growth may be false. The precursor's carbon has no sink in the model's main runs, so any that stays shuts the face, and limits the growth by assumption. A lack of deposition by the precursor alone, or a window's upper end, is therefore no sign that it's stable. In the other limit, if its carbon can also become graphite with no barrier, which may be too easy, the precursor alone still stops up to 650 °C in rev-vdW-DF2. Other residues, or fragments that don't reach bare C, can still shut the face, so that is no sign of stability either.", "rev-vdW-DF2": 0.0, "r²SCAN+rVV10": 0.0, "optB88-vdW": 0.0, "RPBE": 0.0}], "agreement": {"margin": 25.0, "all methods but RPBE": {"on_each_member's_sign": {"agree": 0, "disagree": 0, "too_close_to_tell": 3}, "on_each_pair's_order": {"agree": 0, "disagree": 0, "too_close_to_tell": 3}}, "all methods": {"on_each_member's_sign": {"agree": 0, "disagree": 0, "too_close_to_tell": 3}, "on_each_pair's_order": {"agree": 0, "disagree": 0, "too_close_to_tell": 3}}, "r²SCAN+rVV10 against rev-vdW-DF2": {"on_each_member's_sign": {"agree": 0, "disagree": 0, "too_close_to_tell": 3}, "on_each_pair's_order": {"agree": 0, "disagree": 0, "too_close_to_tell": 3}, "mean_difference": 0.0, "mean_absolute_difference_as_percent_of_the_mean_size": null, "mean_absolute_difference_in_changes_between_members_as_percent_of_their_mean_size": null}, "optB88-vdW against rev-vdW-DF2": {"on_each_member's_sign": {"agree": 0, "disagree": 0, "too_close_to_tell": 3}, "on_each_pair's_order": {"agree": 0, "disagree": 0, "too_close_to_tell": 3}, "mean_difference": -8.33, "mean_absolute_difference_as_percent_of_the_mean_size": null, "mean_absolute_difference_in_changes_between_members_as_percent_of_their_mean_size": null}, "RPBE against rev-vdW-DF2": {"on_each_member's_sign": {"agree": 0, "disagree": 0, "too_close_to_tell": 3}, "on_each_pair's_order": {"agree": 0, "disagree": 0, "too_close_to_tell": 3}, "mean_difference": -8.33, "mean_absolute_difference_as_percent_of_the_mean_size": null, "mean_absolute_difference_in_changes_between_members_as_percent_of_their_mean_size": null}}}]}